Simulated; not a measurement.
{"reaction": "CoCp(CO)2 + Si(OH)(OSiH3)3 → Co(OH)(CO)2 + Si(OSiH3)3(cyclo[CHCHCHCHCH])", "site": "Si(OH)(OSiH3)3 stands for a lone silanol. The surface is silica.", "what": "Exchange. It breaks Co–C and Si–O, and makes Co–O and Si–C.", "abbreviations": {"Cp": "cyclopentadienyl, C5H5"}, "about": "In area-selective deposition, unwanted growth often starts at a few sites or flaws of the surface that should stay bare. This is one first reaction at such a site, of a precursor, a fragment of one, an inhibitor, a co-reactant or a by-product. The second reactant is a small molecule that stands for one site of a surface, and its other groups only cap the bonds that would go on into the solid. It's free in the gas, so it lacks the solid's stiffness, crowding and neighbouring sites, and a cap that bends round and binds can set a value or a trend. Each molecule is taken as a monomer, though some dimerise, as many of Al's do. The entropies and rates are those of two free molecules, so they don't give a chance of sticking to a surface. The reaction was listed by rule, so the same pair may react faster in another way, and its molecules may never have been made. A complex may be held by a cap, and needn't be the lowest. Formulas show which atoms were joined at the start, and no multiple bonds.", "method": {"program": "PySCF 2.15.1, in Gaussian basis sets with density fitting. Elements beyond Kr have scalar-relativistic core potentials, and lighter ones no relativity.", "search": "The learned potential OrbMol-v2 searched each molecule's shapes, conformers and spins. It sought the path from random guesses with the bonds half made, and by drawing the free molecules together, and followed each saddle down on both sides. Isomers of one complex are taken to interconvert freely.", "structures": "The lowest few forms of each molecule and the lowest path's saddles were relaxed in ωB97X-D3(BJ), in def2-TZVP with def2-SVP on C and H. So were that path's intermediates, and the reactants' complex and the deepest one where the potential binds them by over 34 kJ/mol, in one whole spin. That functional also gave the harmonic vibrations (by finite differences), the dipoles, the Mayer bond orders and the Hirshfeld charges, whose free atoms are spherical, spin-restricted Hartree–Fock ones.", "energies": "Single points on those structures in def2-TZVPD, with no counterpoise correction. ωB97M-V is the main method, and each molecule has the spin that is lowest in it. Open shells are unrestricted, and so is a singlet saddle, pair's complex or molecule with a partly filled d shell, where ωB97X-D3(BJ) finds that lower. Those states were tested for stability only in that functional, from which the others start. The d⁰ molecules of Cr, Ru and Os were tested too, unless a doubt says otherwise, but are taken as open shells only where all four functionals prefer that by 8 kJ/mol or more, since exact exchange favours it. Other singlet molecules are restricted and untested. r²SCAN has no exact exchange, and usually puts barriers too low. Spin–orbit coupling is left out, but for the levels of free O, OH and halogen atoms, which are from separate first-order PBE0 runs in our DFT code.", "thermal_terms": "Ideal gases at 1 bar, of rigid rotors with unscaled harmonic vibrations, each in one conformer. The entropy of modes under about 100 cm⁻¹ is damped by Grimme's formula. All the methods share these terms.", "rates": "Transition-state theory from the free reactants over each saddle, with Eckart's tunnelling. That is in series with their meeting, as hard spheres 5 Å across, and with the products' parting, by detailed balance with such a meeting (or for a single product, with its falling apart at kT/h). They're forward rates, in the limit of high pressure, with any complex in a steady state. An error of 10 kJ/mol changes one eightfold at 300 °C. The shared entropies' error can be tenfold too, and isn't in the spread."}, "known_errors": ["Against measurements on small molecules, ωB97M-V missed three of our five marks. Its reaction enthalpies are off by 7 kJ/mol on average (8%) in 27 cases with no transition metal, which passed, and by 20 (24%) in 14 with one, which missed. Its 16 rates of abstraction are off threefold on average, which passed. Its 12 other rates are off twentyfold, and their changes between like cases by 106%, which missed. The worst are its only two of transition metals: Ti(NMe2)4 with NH3 is ten million times too slow, for no known reason, and Fe(CO)4 with H2, which changes spin, 20,000 times too fast. Its 20 activation energies are off by 7 kJ/mol (42%), which missed. In that order CCSD(T), which lacks that Ti case, is off by 6%, 16%, elevenfold, eightfold and 21%. Four more cases have no calculated rate. Nearly all the rates are of silanes and germanes, and none is of Mo, W, Ru, Rh or Ir, nor of an exchange between centres, a silylation, an addition to an oxo or a transfer of O.", "In 47 random cases with a rate, most of them small, a separate search from other random starts gave one over ten times higher in 1 (2%), by 300,000 times, and over ten times lower in 2.", "DFT refines only the potential's lowest saddle for a stage, unless that fails. ", "No site's model was checked against a measurement on a surface. So a small difference between two sites may be chance."], "molecules": {"CoCp(CO)2": {"spin": "singlet", "reacting_bonds": ["Co–C 2.06 Å, order 0.51; summed over that group's 5 donor atoms, 2.08"], "charges_e": ["Co -0.00"], "dipole_D": 2.05, "symmetry_number": 1}, "Si(OH)(OSiH3)3": {"spin": "singlet", "reacting_bonds": ["Si–O 1.63 Å, order 1.34"], "charges_e": ["Si +0.61"], "dipole_D": 0.85, "symmetry_number": 1}, "Co(OH)(CO)2": {"spin": "triplet", "other_spins_over_it_kJ_mol": {"singlet, as one determinant that mixes spins (⟨S²⟩ is 0.71 in ωB97M-V), so the pure spin's gap can be twice this": {"ωB97M-V": 40.5, "PW6B95-D3(BJ)": 34.5, "PBE0-D3(BJ)": 36.6, "r²SCAN-D4": 22.5}}, "reacting_bonds": ["Co–O 1.80 Å, order 0.87"], "charges_e": ["Co +0.22"], "dipole_D": 2.52, "symmetry_number": 1}, "Si(OSiH3)3(cyclo[CHCHCHCHCH])": {"spin": "singlet", "reacting_bonds": ["Si–C 1.87 Å, order 0.98"], "charges_e": ["Si +0.56"], "dipole_D": 0.71, "symmetry_number": 1}}, "reaction_enthalpy_at_298_K_kJ_mol": {"ωB97M-V": 213.8, "PW6B95-D3(BJ)": 223.2, "PBE0-D3(BJ)": 215.6, "r²SCAN-D4": 264.1, "range": "50.3 kJ/mol, 22% of their mean size", "signs": "agree"}, "of_which_zero_point_kJ_mol": -11.3, "reaction_entropy_at_298_K_J_mol_K": 22.6, "ωB97M-V_reaction_free_energy_at_1_bar_kJ_mol": {"100 °C": 205.2, "200 °C": 202.5, "300 °C": 199.5, "400 °C": 196.5}, "paths": [{"whole_spin": "singlet", "tries": 396, "path": "The lowest that one search found. A lower one may exist.", "another_search": "Those tries were in two searches, of which the other gave a path that DFT didn't confirm whole.", "stages": [{"saddle_between": "the reactants' complex and the products' complex, by descents on the potential, whose saddle is like this one", "imaginary_mode_cm-1": "105i", "enthalpy_over_the_free_reactants_at_298_K_kJ_mol": {"ωB97M-V": 250.0, "PW6B95-D3(BJ)": 243.8, "PBE0-D3(BJ)": 250.3, "r²SCAN-D4": 265.0, "range": "21.2 kJ/mol, 8% of their mean size", "signs": "agree"}, "of_which_zero_point_kJ_mol": 4.1, "entropy_at_298_K_J_mol_K": -254.9, "parting": ["Co–C 2.05 Å, order 0.52; summed over that group's 5 donor atoms, 0.57", "Si–O 1.80 Å, order 0.86"], "forming": ["Co–O 1.91 Å, order 0.48", "Si–C 2.32 Å, order 0.38"], "other_bonds_between_the_two": ["Co–Si 2.53 Å, order 0.17", "C–Si 2.55 Å, order 0.16"], "charge_on_the_first_reactants_atoms_e": 0.18, "structure_Å": "Co 0.00 0.00 0.00; C -0.66 -2.38 2.11; H -1.75 -2.34 2.01; C 0.29 -1.61 1.24; H 0.04 -1.88 0.17; C 1.62 -2.11 1.65; H 2.56 -1.79 1.21; C 1.47 -2.99 2.68; H 2.28 -3.49 3.21; C 0.06 -3.16 2.96; H -0.35 -3.83 3.71; C -0.47 1.30 -1.13; O -0.80 2.14 -1.83; C 1.67 0.02 -0.58; O 2.76 0.07 -0.91; O -1.64 -0.02 0.98; H -2.22 0.75 0.90; Si -0.62 0.15 2.45; O -0.36 1.76 2.10; Si 0.73 2.78 2.78; H 0.59 4.09 2.09; H 2.12 2.29 2.58; H 0.48 2.96 4.23; O -1.89 -0.03 3.48; Si -1.81 -0.27 5.10; H -1.13 -1.55 5.43; H -3.21 -0.34 5.60; H -1.11 0.84 5.79; O 0.63 -0.06 3.52; Si 2.02 -0.27 4.33; H 1.97 -1.52 5.13; H 2.18 0.88 5.26; H 3.19 -0.31 3.43"}], "lowest_complexes_found": [{"what": "the reactants' complex", "enthalpy_over_the_free_reactants_at_298_K_kJ_mol": {"ωB97M-V": -33.4, "PW6B95-D3(BJ)": -33.2, "PBE0-D3(BJ)": -34.3, "r²SCAN-D4": -34.1, "range": "1.1 kJ/mol, 3% of their mean size", "signs": "agree"}, "entropy_at_298_K_J_mol_K": -204.5, "parting": ["Co–C 2.05 Å, order 0.54; summed over that group's 5 donor atoms, 2.18", "Si–O 1.62 Å, order 1.35"], "forming": ["Co–O 3.34 Å, order 0.00", "Si–C 3.81 Å, order 0.00"], "charge_on_the_first_reactants_atoms_e": 0.11}, {"what": "an intermediate with both the old and the new bonds, off the path that was found", "enthalpy_over_the_free_reactants_at_298_K_kJ_mol": {"ωB97M-V": 179.3, "PW6B95-D3(BJ)": 185.7, "PBE0-D3(BJ)": 183.8, "r²SCAN-D4": 175.9, "range": "9.8 kJ/mol, 5% of their mean size", "signs": "agree"}, "entropy_at_298_K_J_mol_K": -256.6, "parting": ["Co–C 2.04 Å, order 0.50; summed over that group's 5 donor atoms, 2.39", "Si–O 1.90 Å, order 0.71"], "forming": ["Co–O 2.00 Å, order 0.47", "Si–C 1.91 Å, order 0.92"], "charge_on_the_first_reactants_atoms_e": 0.39}]}, {"whole_spin": "triplet", "tries": 610, "path": "The lowest found. A lower one may exist.", "stages": [{"saddle_between": "the reactants' complex and the products' complex, by descents in DFT", "imaginary_mode_cm-1": "148i", "enthalpy_over_the_free_reactants_at_298_K_kJ_mol": {"ωB97M-V": 136.6, "PW6B95-D3(BJ)": 141.0, "PBE0-D3(BJ)": 146.9, "r²SCAN-D4": 193.8, "range": "57.2 kJ/mol, 37% of their mean size", "signs": "agree"}, "of_which_zero_point_kJ_mol": -3.2, "entropy_at_298_K_J_mol_K": -221.7, "parting": ["Co–C 2.31 Å, order 0.31; summed over that group's 5 donor atoms, 0.56", "Si–O 1.71 Å, order 1.00"], "forming": ["Co–O 2.18 Å, order 0.24", "Si–C 2.48 Å, order 0.36"], "other_bonds_between_the_two": ["Co–O 2.25 Å, order 0.19", "C–Si 2.70 Å, order 0.19"], "charge_on_the_first_reactants_atoms_e": 0.12, "spin_on_them": 1.92, "structure_Å": "Co 0.00 0.00 0.00; C -1.29 -0.69 1.80; H -0.51 -1.41 2.07; C -2.59 -1.02 1.33; H -2.91 -2.01 0.99; C -3.40 0.12 1.40; H -4.46 0.18 1.13; C -2.61 1.20 1.88; H -3.00 2.16 2.23; C -1.30 0.69 2.15; H -0.50 1.24 2.67; C 1.70 -0.32 0.82; O 2.69 -0.58 1.31; C 0.27 -0.85 -1.70; O 0.40 -1.33 -2.71; O -1.78 0.98 -0.79; H -2.54 0.50 -0.42; Si -1.40 2.41 0.07; O -1.08 3.43 1.35; Si -1.74 4.89 1.72; H -3.21 4.77 1.87; H -1.43 5.91 0.68; H -1.15 5.31 3.01; O -2.32 3.45 -0.79; Si -3.20 3.20 -2.17; H -3.83 4.50 -2.52; H -4.26 2.19 -1.95; H -2.32 2.77 -3.29; O 0.21 2.20 -0.38; Si 1.50 3.04 0.26; H 1.32 4.50 0.10; H 1.71 2.68 1.68; H 2.68 2.59 -0.52"}]}], "rates": {"whole_spin": "triplet", "°C": [100, 200, 300, 400], "log10_rate_constant_cm3_per_molecule_and_s": {"ωB97M-V": [-38.4, -32.9, -30.0, -27.9], "PW6B95-D3(BJ)": [-39.7, -33.5, -30.4, -28.3], "PBE0-D3(BJ)": [-38.9, -33.9, -30.9, -28.7], "r²SCAN-D4": [-45.6, -39.1, -35.2, -32.4], "range": [7.2, 6.2, 5.2, 4.5]}, "ωB97M-V_log10_chance_per_collision": [-28.7, -23.3, -20.4, -18.4], "ωB97M-V_limited_at_300_°C_by": "a saddle", "ωB97M-V_tunnelling_factor_at_the_highest_saddle": [1.0, 1.0, 1.0, 1.0]}, "doubts": ["Some of these results are doubtful; see the notes after them."], "notes_on_the_results": {"doubts": ["The highest saddle is also held by another of the model's groups (Co–O 2.25 Å, order 0.19). Unless that is a neighbouring group of the site itself, a surface may not offer it, so the saddle may lie too low.", "The rate is the triplet path's, which the reactants in their lowest spins can reach only by a change of spin. That crossing wasn't calculated, and can make it far slower.", "The singlet path, which the reactants enter with no crossing, gives a log10 rate constant of -41.9 at 300 °C in ωB97M-V, which is what would remain if they never crossed on the way in."]}, "run_times": ["search over shapes, conformers and spins, with the learned potential OrbMol-v2, 3 runs (7 to 18 atoms): 45 to 104 s each on 4 vCPUs (AMD EPYC).", "ωB97X-D3(BJ) relaxations and vibrations, and single points in four functionals, in PySCF (15 atoms): 2,814 s on 8 vCPUs (AMD EPYC).", "ωB97X-D3(BJ) relaxations and vibrations, and single points in four functionals, in PySCF, 3 runs (7 to 26 atoms): 841 to 2,574 s each on 16 vCPUs (AMD EPYC).", "search over shapes, conformers and spins, with the learned potential OrbMol-v2 (26 atoms): 172 s on 16 vCPUs (AMD EPYC).", "search for a reaction's path, with the learned potential OrbMol-v2, 6 runs (33 atoms): 2,135 to 6,734 s each on 16 vCPUs (AMD EPYC).", "ωB97X-D3(BJ) saddle search and vibrations, and single points in four functionals, in PySCF, 3 runs (33 atoms): 7,717 to 41,569 s each on 32 vCPUs (AMD EPYC, Intel Xeon).", "ωB97X-D3(BJ) relaxation of a complex, its vibrations, and single points in four functionals, in PySCF, 3 runs (33 atoms): 10,349 to 20,087 s each on 32 vCPUs (AMD EPYC, Intel Xeon).", "a saddle search in PySCF, with no result as it passed its time limit: 60,004 s on 32 vCPUs (Intel Xeon).", "ωB97X-D3(BJ) saddle search and vibrations, and single points in four functionals, in PySCF (33 atoms): 39,821 s on 60 vCPUs (Intel Xeon)."]}